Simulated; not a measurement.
{"material": "Pm-3m YMg(110) on I-42m NiSi₃P₄(102)", "family": "metals on semiconductors and insulators", "design": {"substrate": "NiSi3P4", "film": "YMg", "fit": 1}, "method": "One abrupt interface between two stoichiometric slabs in vacuum, at 0 K, with the film strained to the substrate. Each crystal was relaxed beforehand in r²SCAN+rVV10 in VASP. The learned potential PET-MAD ranked its faces and endings, and with D3 chose the arrangement, and but for a ferromagnet set the film's thinning and inner displacements and each slab's far face, which DFT holds as they are. r²SCAN+rVV10 in our DFT code (PAW, 480 eV, dipole correction) relaxed up to 6 Å on each side of the interface, and the same atoms of each slab alone, for up to three pairs of endings. The values are those of the pair with the highest work of separation less what its two cuts cost in the potential. Band edges are those of the unstrained bulk crystals in HSE06, plus any spin–orbit shift from r²SCAN in VASP, lined up by the atoms' potentials in each slab's middle, and followed to the interface along any field there.", "check_against_measurements": {"summary": "The barriers were compared with published measurements on 249 pairs, whatever face was measured and with a pair's two barriers related by its measured gap, and were 0.45 eV off for electrons and 0.53 for holes (root mean square), with the largest misses on wide gaps. Their differences between two substrates under one metal beat predicting none, though for electrons only narrowly without the gaps of over 5 eV, but those between two metals on one substrate didn't: they were 0.44 eV off against 0.38, though 70% of those measured at 0.2 eV or more had the right sign. The works were compared with those of 62 pairs, mostly from liquid drops on ceramics or glass and then raised by 28% (the median by which the solid metals' calculated surface energies exceed their liquids' measured surface tensions), and were 0.76 J/m² too high on average, most of all on nitrides, SiC and diamond, and their differences were worse than predicting none (1.04 against 0.54 J/m²). The dipole is unchecked. Where two metals' barriers were calculated to differ by 0.65 eV or more, the measured difference was typically a third of that, so a ranking of metals is the calculation's, and may not hold in real contacts. The 25 electron barriers that were calculated at 0.6 eV or less, with 1.5 eV or more for holes, were 0.5 eV too low on average. About a fifth of the library was added after this comparison: most of its magnets, ordered alloys and semimetals, every crystal of over 24 atoms, and those with Pr, Nd or a noble gas. Eleven electron barriers with those metals, seven of them Cr's, were then 0.77 eV off, or 0.43 without Cr on BN, which was 2.2 eV too low. Three more were stopped unfinished.", "properties": {"electron barrier": {"bar": "missed, with an error in a change of substrate of 0.63 eV, against a bar of 0.40 and 1.31 for predicting no change", "least_change_taken_as_resolved": "0.65 eV"}, "hole barrier": {"bar": "missed, with an error in a change of substrate of 0.80 eV, against a bar of 0.40 and 1.71 for predicting no change", "least_change_taken_as_resolved": "0.8 eV"}}, "failed": {"a barrier's change between two metals on one substrate": "an error of 0.44 eV, against a bar of 0.40 and 0.38 for predicting no change", "work of separation": "an error in a change of 1.04 J/m², against a bar of 0.45 and 0.54 for predicting no change"}}, "known_limit": "Against measurements of liquid metals on crystals with a gap, this method's works of separation did worse than predicting no change. They are those of ideal, clean faces, and can be many times the measured ones, above all on diamond, SiC and nitrides. Our DFT code often warns that a k-mesh, which is shifted off Γ, lacks the crystal's symmetry. For 107 bulk crystals with that warning, the HSE06 gaps were within 0.1 eV of VASP's. Its effect on the slabs is untested.", "warnings": ["Nothing tests whether the two crystals would react, or whether this interface could be grown. Other faces, endings or oxygen contents can give very different values."], "caution": "Some of these results are doubtful; see the notes after them.", "substrate": {"formula": "NiSi3P4", "space_group": "I-42m", "lattice_lengths_A": [5.155, 5.155, 10.338], "face": "(102)", "cells_in_the_ending": 1, "outer_planes_before_relaxing": "NiSi₃P₄, NiSi₃P₄ at 1.9 Å", "hse06_gap_eV": 0.91, "spin_orbit_coupling_included": false, "bare_ionisation_energy_eV": 5.5, "bare_electron_affinity_eV": 4.59}, "film": {"formula": "YMg", "space_group": "Pm-3m", "lattice_lengths_A": [3.802, 3.802, 3.802], "face": "(110)", "cells_in_the_ending": 1, "outer_planes_before_relaxing": "YMg, YMg at 2.7 Å", "bare_work_function_eV": 3.88}, "fit": "4 cells of YMg(110) on 1 of NiSi₃P₄(102), with [1-10] along [010], in 75.3 Å² and 144 atoms; the film is strained by −4.0% and −4.1% in the plane and +1.7% along its normal", "values": {"electron_barrier_eV": 0.39, "hole_barrier_eV": 0.52, "work_of_separation_J_per_m2": 2.71, "shortest_distance_across_A": 2.63, "interface_dipole_eV": -1.09}, "standard_errors": {}, "definitions": {"electron_barrier_eV": "The substrate's conduction edge less the Fermi level.", "hole_barrier_eV": "The Fermi level less the substrate's valence edge.", "work_of_separation_J_per_m2": "The energy to part the interface into two relaxed slabs, with the film still strained.", "shortest_distance_across_A": "The shortest distance between an atom of the substrate and one of the film.", "interface_dipole_eV": "How far joining raises the film's levels against the substrate's, from where a common vacuum level puts them."}, "search": ["the learned potential PET-MAD, with D3's dispersion, relaxed 32 placings, and has a work of separation of 2.79 J/m² for this one", "NiSi₃P₄ ends, before relaxing and in one cell of its face, in NiSi₃P₄, NiSi₃P₄ at 1.9 Å", "YMg ends, before relaxing and in one cell of its face, in YMg, YMg at 2.7 Å"], "other_endings": [], "bonding": "shortest distance across 2.63 Å (Mg–P, the film's atom first); contacts within 1.17 times their covalent radii and 0.7 Å of both atoms' shortest: Mg–P 5.3 per nm² at 2.63–2.78 Å, Y–P 12.0 per nm² at 2.77–3.47 Å, Mg–Ni 2.7 per nm² at 2.78–2.79 Å, Mg–Si 8.0 per nm² at 2.81–2.90 Å, Y–Ni 2.7 per nm² at 2.90–3.04 Å, Y–Si 8.0 per nm² at 2.94–3.30 Å", "structure": {"cell_A": [[5.155, 0.0, 0.0], [0.0, 14.6, 0.0], [0.0, 0.0, 50.4]], "symbols": "P P Ni Si Si Si P P P P Ni Si Si Si P P P P Ni Si Si Si P P P P Ni Si Si Si P P P P Ni Si Si Si P P P P Ni Si Si Si P P P P Ni Si Si Si P P P P Ni Si Si Si P P P P Ni Si Si Si P P P P Ni Si Si Si P P P P Ni Si Si Si P P P P Ni Si Si Si P P P P Ni Si Si Si P P Y Mg Y Mg Y Mg Y Mg Y Mg Y Mg Y Mg Y Mg Y Mg Y Mg Y Mg Y Mg Y Mg Y Mg Y Mg Y Mg Y Mg Y Mg Y Mg Y Mg", "substrate_atoms": 104, "positions_from_the_learned_potential_A": [[1.27, 12.86, 8.18], [1.35, 5.44, 8.01], [0.56, 7.34, 8.73], [0.57, 0.31, 8.81], [0.4, 11.06, 9.28], [0.59, 3.49, 8.73], [1.14, 9.34, 8.1], [1.19, 1.85, 7.42], [3.93, 7.31, 9.88], [3.77, 0.26, 9.94], [2.15, 1.86, 9.73], [2.4, 9.0, 9.86], [2.52, 5.51, 9.85], [2.58, 12.91, 9.97], [3.75, 3.54, 9.91], [3.58, 10.94, 10.19], [1.27, 1.91, 11.75], [1.24, 9.18, 11.8], [0.06, 11.02, 11.65], [5.08, 3.7, 11.75], [5.07, 0.11, 11.79], [0.01, 7.29, 11.78], [1.22, 12.85, 11.81], [1.34, 5.46, 11.85], [3.91, 11.01, 13.53], [3.82, 3.77, 13.59], [2.58, 5.52, 13.61], [2.58, 12.82, 13.61], [2.58, 9.17, 13.61], [2.58, 1.87, 13.61], [3.82, 7.27, 13.62], [3.91, 0.03, 13.69], [1.33, 5.53, 15.36], [1.25, 12.89, 15.42], [0.0, 0.04, 15.43], [5.15, 7.34, 15.43], [5.15, 3.69, 15.43], [5.15, 10.99, 15.43], [1.25, 1.79, 15.45], [1.33, 9.15, 15.51], [3.91, 0.05, 17.18], [3.82, 7.41, 17.24], [2.58, 9.16, 17.26], [2.58, 1.86, 17.26], [2.58, 12.81, 17.26], [2.58, 5.51, 17.26], [3.82, 10.91, 17.27], [3.91, 3.67, 17.34], [1.33, 9.17, 19.01], [1.25, 1.93, 19.07], [0.0, 3.68, 19.08], [0.0, 10.98, 19.08], [0.0, 7.33, 19.08], [0.0, 0.03, 19.08], [1.25, 5.43, 19.1], [1.33, 12.79, 19.16], [3.91, 3.69, 20.83], [3.82, 11.05, 20.89], [2.58, 12.8, 20.91], [2.58, 5.5, 20.91], [2.58, 1.85, 20.91], [2.58, 9.15, 20.91], [3.82, 14.55, 20.92], [3.91, 7.31, 20.99], [1.33, 12.81, 22.66], [1.25, 5.57, 22.72], [0.0, 7.32, 22.73], [5.15, 0.02, 22.73], [5.15, 10.97, 22.73], [0.0, 3.67, 22.73], [1.25, 9.07, 22.75], [1.33, 1.83, 22.81], [3.91, 7.33, 24.48], [3.82, 0.09, 24.54], [2.58, 1.84, 24.56], [2.58, 9.14, 24.56], [2.58, 5.49, 24.56], [2.58, 12.79, 24.56], [3.82, 3.59, 24.57], [3.91, 10.95, 24.64], [1.33, 1.84, 26.28], [1.24, 9.21, 26.35], [0.03, 10.98, 26.33], [5.15, 3.66, 26.39], [5.14, 0.02, 26.43], [0.01, 7.3, 26.36], [1.26, 12.74, 26.39], [1.35, 5.47, 26.48], [3.96, 10.97, 28.08], [3.8, 3.74, 28.18], [2.55, 5.51, 28.25], [2.57, 12.76, 28.22], [2.62, 9.15, 28.15], [2.55, 1.84, 28.19], [3.83, 7.25, 28.19], [3.9, 0.0, 28.4], [1.23, 5.52, 29.96], [1.24, 12.74, 30.01], [0.06, 0.02, 30.13], [4.94, 7.3, 30.18], [4.98, 3.68, 30.15], [4.96, 10.94, 30.17], [1.28, 1.88, 30.02], [1.29, 9.12, 29.98], [2.59, 10.97, 42.83], [0.01, 12.79, 42.98], [0.01, 10.96, 40.26], [2.59, 12.79, 40.16], [2.59, 10.96, 37.5], [0.01, 12.79, 37.5], [0.01, 10.98, 34.9], [2.58, 12.82, 34.55], [2.56, 10.93, 31.88], [5.13, 12.85, 32.32], [2.59, 0.02, 42.83], [0.01, 1.84, 42.98], [0.01, 0.01, 40.26], [2.59, 1.84, 40.16], [2.59, 0.01, 37.5], [0.01, 1.84, 37.5], [5.15, 0.02, 34.88], [2.58, 1.82, 34.53], [2.59, 14.6, 31.63], [5.12, 1.79, 32.3], [2.59, 3.67, 42.83], [0.01, 5.49, 42.98], [0.01, 3.66, 40.26], [2.59, 5.49, 40.16], [2.59, 3.66, 37.5], [0.01, 5.49, 37.5], [0.01, 3.65, 34.88], [2.59, 5.49, 34.61], [2.55, 3.71, 31.83], [5.11, 5.5, 32.34], [2.59, 7.32, 42.83], [0.01, 9.14, 42.98], [0.01, 7.31, 40.26], [2.59, 9.14, 40.16], [2.59, 7.31, 37.5], [0.01, 9.14, 37.5], [0.01, 7.3, 34.91], [2.59, 9.13, 34.62], [2.53, 7.31, 31.87], [5.08, 9.12, 32.4]], "relaxed_positions_A": [[1.27, 12.86, 8.18], [1.35, 5.44, 8.01], [0.56, 7.34, 8.73], [0.57, 0.31, 8.81], [0.4, 11.06, 9.28], [0.59, 3.49, 8.73], [1.14, 9.34, 8.1], [1.19, 1.85, 7.42], [3.93, 7.31, 9.88], [3.77, 0.26, 9.94], [2.15, 1.86, 9.73], [2.4, 9.0, 9.86], [2.52, 5.51, 9.85], [2.58, 12.91, 9.97], [3.75, 3.54, 9.91], [3.58, 10.94, 10.19], [1.27, 1.91, 11.75], [1.24, 9.18, 11.8], [0.06, 11.02, 11.65], [5.08, 3.7, 11.75], [5.07, 0.11, 11.79], [0.01, 7.29, 11.78], [1.22, 12.85, 11.81], [1.34, 5.46, 11.85], [3.91, 11.01, 13.53], [3.82, 3.77, 13.59], [2.58, 5.52, 13.61], [2.58, 12.82, 13.61], [2.58, 9.17, 13.61], [2.58, 1.87, 13.61], [3.82, 7.27, 13.62], [3.91, 0.03, 13.69], [1.33, 5.53, 15.36], [1.25, 12.89, 15.42], [0.0, 0.04, 15.43], [5.15, 7.34, 15.43], [5.15, 3.69, 15.43], [5.15, 10.99, 15.43], [1.25, 1.79, 15.45], [1.33, 9.15, 15.51], [3.91, 0.05, 17.18], [3.82, 7.41, 17.24], [2.58, 9.16, 17.26], [2.58, 1.86, 17.26], [2.58, 12.81, 17.26], [2.58, 5.51, 17.26], [3.82, 10.91, 17.27], [3.91, 3.67, 17.34], [1.33, 9.17, 19.01], [1.25, 1.93, 19.07], [0.0, 3.68, 19.08], [0.0, 10.98, 19.08], [0.0, 7.33, 19.08], [0.0, 0.03, 19.08], [1.25, 5.43, 19.1], [1.33, 12.79, 19.16], [3.91, 3.69, 20.83], [3.82, 11.05, 20.89], [2.58, 12.8, 20.91], [2.58, 5.5, 20.91], [2.58, 1.85, 20.91], [2.58, 9.15, 20.91], [3.82, 14.55, 20.92], [3.91, 7.31, 20.99], [1.33, 12.81, 22.66], [1.25, 5.57, 22.72], [0.0, 7.32, 22.73], [5.15, 0.02, 22.73], [5.15, 10.97, 22.73], [0.0, 3.67, 22.73], [1.25, 9.07, 22.75], [1.33, 1.83, 22.81], [3.91, 7.33, 24.48], [3.82, 0.09, 24.54], [2.58, 1.84, 24.56], [2.58, 9.14, 24.56], [2.58, 5.49, 24.56], [2.58, 12.79, 24.56], [3.82, 3.59, 24.57], [3.91, 10.95, 24.64], [1.32, 1.84, 26.3], [1.24, 9.21, 26.36], [0.02, 10.97, 26.35], [5.15, 3.67, 26.4], [5.14, 0.01, 26.44], [0.01, 7.3, 26.38], [1.26, 12.73, 26.4], [1.35, 5.47, 26.48], [3.94, 10.96, 28.09], [3.8, 3.74, 28.2], [2.56, 5.5, 28.27], [2.56, 12.75, 28.24], [2.62, 9.13, 28.15], [2.56, 1.84, 28.2], [3.85, 7.24, 28.22], [3.9, -0.01, 28.44], [1.24, 5.52, 29.99], [1.23, 12.72, 30.05], [0.07, 0.02, 30.16], [4.94, 7.33, 30.21], [4.98, 3.68, 30.16], [4.92, 10.92, 30.19], [1.29, 1.87, 30.05], [1.31, 9.13, 30.02], [2.58, 10.97, 42.9], [-0.0, 12.79, 43.04], [0.0, 10.97, 40.33], [2.58, 12.79, 40.23], [2.58, 10.97, 37.56], [0.0, 12.79, 37.56], [-0.0, 10.98, 34.95], [2.57, 12.82, 34.63], [2.55, 10.94, 31.96], [5.11, 12.87, 32.33], [2.58, 0.02, 42.9], [-0.0, 1.84, 43.04], [0.0, 0.02, 40.33], [2.58, 1.84, 40.23], [2.58, 0.02, 37.56], [0.0, 1.84, 37.56], [5.15, 0.02, 34.91], [2.57, 1.84, 34.57], [2.57, 14.59, 31.64], [5.11, 1.78, 32.32], [2.58, 3.67, 42.9], [-0.0, 5.49, 43.04], [0.0, 3.67, 40.33], [2.58, 5.49, 40.23], [2.58, 3.67, 37.56], [0.0, 5.49, 37.56], [0.0, 3.66, 34.94], [2.57, 5.48, 34.67], [2.54, 3.73, 31.8], [5.1, 5.52, 32.36], [2.58, 7.32, 42.9], [-0.0, 9.14, 43.04], [0.0, 7.32, 40.33], [2.58, 9.14, 40.23], [2.58, 7.32, 37.56], [0.0, 9.14, 37.56], [0.0, 7.3, 34.96], [2.58, 9.13, 34.71], [2.52, 7.3, 31.9], [5.06, 9.08, 32.42]], "largest_force_eV_per_A": 0.02}, "notes_on_the_results": {"warnings": ["The slab of NiSi₃P₄ carries a field, by which its levels are put 0.12 eV higher at the interface than in its middle. The values are less sure for that.", "Alone, the slab of NiSi₃P₄ has states deep in its gap, as a face that isn't fully reconstructed does. Its bare levels, the dipole and the work may therefore be far from a real surface's."]}, "run_times": ["structure search with the learned potential PET-MAD and D3 (144 atoms): 352 s on 16 vCPUs (AMD EPYC).", "r²SCAN+rVV10 potentials and edges of a bulk crystal in our DFT code (8 atoms): 7 s on 16 vCPUs (Intel Xeon).", "HSE06 band edges of a bulk crystal in our DFT code (8 atoms): 8 s on 16 vCPUs (AMD EPYC).", "r²SCAN+rVV10 relaxation of a slab in our DFT code, 3 runs (40 to 144 atoms): 47 to 310 s each on 16 vCPUs (AMD EPYC).", "r²SCAN+rVV10 single point of a slab in our DFT code, 3 runs (40 to 144 atoms): 39 to 163 s each on 16 vCPUs (AMD EPYC, Intel Xeon)."]}